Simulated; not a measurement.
{"formula": "Y3(BO3)S3", "space_group": "P-1", "property": "effective masses", "method": {"name": "r²SCAN without spin–orbit coupling or phonons, as the bare bands' conductivity masses, averaged over each edge's carriers at 300 K", "program": "The DFT code and BoltzTraP2 26.3.1", "known_error": "In our tests against HSE06 with spin–orbit coupling, r²SCAN's mean masses were 8% off for the electrons of 12 semiconductors and 13% off for the holes of nine, which were mostly too light."}, "notes": ["A carrier's mass is the harmonic mean over directions.", "The distance to the next band is the least at one k-point, among the states within 0.1 eV of the edge.", "Coordinates of k are in the reciprocal axes of the conventional cell.", "The remaining notes are on the crystal's structure and ground state.", "The gap in r²SCAN is typically 20 to 30% too narrow, by our tests."], "values": {"electron_mass_mₑ": 0.64, "electron_masses_by_direction_mₑ": {"at 2° from [1−10]": 0.42, "at 25° from the normal to the bc plane": 0.44, "normal to the ab plane": 26}, "electron_density_of_states_mass_mₑ": 1.1, "effective_density_of_conduction_states_at_300_K_per_cm3": 3e+19, "conduction_bottom_at": "zone-boundary point k = (0, 0, 0.5)", "distance_to_the_next_conduction_band_eV": 0.47, "hole_mass_mₑ": 1.1, "hole_masses_by_direction_mₑ": {"at 11° from [101]": 0.61, "at 30° from a": 1.2, "at 2° from b": 3.9}, "hole_density_of_states_mass_mₑ": 1.2, "effective_density_of_valence_states_at_300_K_per_cm3": 3.4e+19, "valence_top_at": "Γ", "distance_to_the_next_valence_band_eV": 0.2}, "structure": {"cell": {"a": 3.924, "b": 7.533, "c": 11.094, "alpha": 91.28, "beta": 91.25, "gamma": 90.41}, "sites": [["Y", "2i", 0.2307, 0.1287, 0.1784], ["Y", "2i", 0.2269, 0.7364, 0.5064], ["Y", "2i", 0.2633, 0.64, 0.1483], ["B", "2i", 0.3912, 0.0616, 0.6466], ["O", "2i", 0.2655, 0.1333, 0.5424], ["O", "2i", 0.277, 0.9006, 0.6865], ["O", "2i", 0.3182, 0.8625, 0.3021], ["S", "2i", 0.2376, 0.1257, 0.9178], ["S", "2i", 0.2511, 0.4425, 0.3601], ["S", "2i", 0.2528, 0.6164, 0.8954]], "relaxed_in": "r²SCAN", "starting_structure": "a guess, made by putting other elements into another crystal's structure, and relaxing or resizing it with learned potentials"}, "ground_state": {"method": "r²SCAN", "program": "dft", "energy_above_hull_meV_per_atom": 15, "magnetic_order": "none"}, "run_times": {"this_property": ["r²SCAN single point with band energies, 5 runs (20 atoms, 30 k-points): from 15 s (bands at 82 k-points) to 26 s (bands at 320 k-points) on 16 vCPUs (AMD EPYC), summing to 1.8 min.", "BoltzTraP2, band interpolation and Boltzmann transport (20 atoms, 4 bands, 606 irreducible k-points): 7 s on 4 vCPUs (AMD EPYC).", "Together these used 29 vCPU-minutes."]}}